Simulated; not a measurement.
{"title": "Ordered monolayers of R–C≡CH (R = dodecyl) on bare W(110)", "method": "Plane-wave PAW DFT in VASP 6.6.1, at 0 K with no vibrations. rev-vdW-DF2 relaxed the structures, and r²SCAN+rVV10, optB88-vdW and BEEF-vdW are single points on those. The three vdW-DFs use VASP's recommended PAW datasets at 500 eV, and r²SCAN+rVV10 harder ones at 600 eV. The single points have real-space projectors, a dipole correction and on a metal a finer mesh of k-points than the relaxations. Smearing is Gaussian, of 0.15 eV on a metal and otherwise 0.03, and energies are extrapolated to none. At each density, rigid molecules with extended chains were packed from random starts, the learned potential PET-MAD-S with D3 relaxed and varied the best of those, and DFT relaxed the lowest few. The free molecule is the lowest of up to four conformers, with its chain extended.", "known_errors": "This kind of calculation missed our marks against measured monolayers, each of which was compared at its measured density, or else at the one with the lowest energy per molecule. For 33 layers the change of work function was off by 0.5 to 0.6 eV (69 to 87%, by the functional), mostly too negative, which is about as poor as guessing one value. Only 8 of those were measured from a clean face, and there rev-vdW-DF2 was off by 0.4 eV (56%). The tilts of 22 were off by 23° (109%), mostly too large. The thicknesses of 13 were off by 18%, and the densities of 18 by 19%, both mostly too small. The energies are unchecked. A second, harder search of 55 random layers found a packing over 0.1 eV lower for 3 of them, by up to 0.3 eV (16%). It moved their changes of work function, which depend strongly on the packing, by about 0.14 eV (12%) on average, and by up to 1.6 eV. Finer k-points moved 16 layers' energies by at most 0.02 eV (0.3% on average). The layer is a perfect crystal with at most three molecules in its cell, on a flat face. So small a cell can space the heads unevenly, which overstates a layer's crowding. A real layer has disordered chains, domains and pinholes, and may rebuild the face, as thiolates do on Cu, Ag and Au by binding adatoms. The search started from the stated form of the head, with acidic protons free to move, so another form may be lower. No barrier to forming the layer, or to its falling apart, was calculated. The energies leave out the entropy that a gas loses on binding, and any solvent, so they don't by themselves say which density forms. ", "face": {"name": "bare W(110)", "made": "The slab was cut from the bulk crystal, with 4 atomic layers. The lowest 2 are held at the bulk's places. It keeps the lattice constants of r²SCAN+rVV10, and was relaxed again in each layer's own cell."}, "molecule": {"formula": "C₁₄H₂₆", "smiles": "C#CCCCCCCCCCCCC", "R": "dodecyl"}, "equation": "R–C≡CH → RCC* + ½ H₂", "notation": "* marks what is on the face, and a negative energy is downhill from the clean face and the gas. A tilt is from the face's normal, and the thickness runs from the clean face's highest atom to each molecule's highest, both other than H, and is averaged over the cell's molecules. The change of work function is that of the vacuum level over the face, against that under the slab.", "layers": [{"molecules_per_nm²": 4.72, "area_per_molecule_Å²": 21.2, "molecules_in_the_cell": 1, "k_points": "9×10", "energy_of_the_equation_per_molecule_eV": {"rev-vdW-DF2": -4.63, "r²SCAN+rVV10": -4.96, "optB88-vdW": -4.82, "BEEF-vdW": -4.01}, "energy_per_area_in_rev-vdW-DF2_eV_per_nm²": -21.8, "change_of_work_function_eV": {"rev-vdW-DF2": -1.13, "r²SCAN+rVV10": -1.25, "optB88-vdW": -1.07, "BEEF-vdW": -1.03}, "work_function_of_the_clean_slab_eV": {"rev-vdW-DF2": 5.07, "r²SCAN+rVV10": 5.02, "optB88-vdW": 5.07, "BEEF-vdW": 5.07}, "tilt_of_each_tail_degrees": [34], "thickness_Å": 14.4, "gauche_bonds_within_the_cell's_tails": 0, "each_molecule's_bonds_to_the_face_Å": ["C–W 2.01, C–W 2.16, C–W 2.17, C–W 2.18, C–W 2.40, C–W 2.43"], "packings_relaxed_with_the_potential": 55, "DFT's_other_packings_above_it_eV_per_molecule": [0.16]}, {"molecules_per_nm²": 4.04, "area_per_molecule_Å²": 24.7, "molecules_in_the_cell": 2, "k_points": "5×8", "energy_of_the_equation_per_molecule_eV": {"rev-vdW-DF2": -4.67, "r²SCAN+rVV10": -4.99, "optB88-vdW": -4.84, "BEEF-vdW": -4.14}, "energy_per_area_in_rev-vdW-DF2_eV_per_nm²": -18.9, "change_of_work_function_eV": {"rev-vdW-DF2": -1.12, "r²SCAN+rVV10": -1.24, "optB88-vdW": -1.06, "BEEF-vdW": -1.03}, "work_function_of_the_clean_slab_eV": {"rev-vdW-DF2": 5.07, "r²SCAN+rVV10": 5.02, "optB88-vdW": 5.07, "BEEF-vdW": 5.07}, "tilt_of_each_tail_degrees": [41, 44], "thickness_Å": 13.2, "gauche_bonds_within_the_cell's_tails": 0, "each_molecule's_bonds_to_the_face_Å": ["C–W 2.02, C–W 2.18, C–W 2.19, C–W 2.19, C–W 2.38, C–W 2.43", "C–W 2.02, C–W 2.18, C–W 2.18, C–W 2.20, C–W 2.34, C–W 2.36"], "packings_relaxed_with_the_potential": 78, "DFT's_other_packings_above_it_eV_per_molecule": [0.13, 0.19]}, {"molecules_per_nm²": 3.54, "area_per_molecule_Å²": 28.3, "molecules_in_the_cell": 1, "k_points": "8×8", "energy_of_the_equation_per_molecule_eV": {"rev-vdW-DF2": -4.8, "r²SCAN+rVV10": -5.17, "optB88-vdW": -4.97, "BEEF-vdW": -4.18}, "energy_per_area_in_rev-vdW-DF2_eV_per_nm²": -17.0, "change_of_work_function_eV": {"rev-vdW-DF2": -1.04, "r²SCAN+rVV10": -1.16, "optB88-vdW": -0.98, "BEEF-vdW": -0.95}, "work_function_of_the_clean_slab_eV": {"rev-vdW-DF2": 5.07, "r²SCAN+rVV10": 5.02, "optB88-vdW": 5.06, "BEEF-vdW": 5.06}, "tilt_of_each_tail_degrees": [52], "thickness_Å": 11.4, "gauche_bonds_within_the_cell's_tails": 0, "each_molecule's_bonds_to_the_face_Å": ["C–W 2.03, C–W 2.19, C–W 2.19, C–W 2.21, C–W 2.32, C–W 2.34"], "packings_relaxed_with_the_potential": 70, "DFT's_other_packings_above_it_eV_per_molecule": [0.05]}], "between_the_densities": {"molecules_per_nm²_with_the_lowest_energy_per_molecule": {"rev-vdW-DF2": 3.54, "r²SCAN+rVV10": 3.54, "optB88-vdW": 3.54, "BEEF-vdW": 3.54}, "one_density_is_within_0.05_eV_of_the_lowest_in_every_method": true, "energy_of_each_added_molecule_eV": {"from 3.54 to 4.04 per nm²": {"rev-vdW-DF2": -3.7, "r²SCAN+rVV10": -3.8, "optB88-vdW": -3.9, "BEEF-vdW": -3.9}, "from 4.04 to 4.72 per nm²": {"rev-vdW-DF2": -4.4, "r²SCAN+rVV10": -4.7, "optB88-vdW": -4.7, "BEEF-vdW": -3.2}}, "note": "An added molecule's energy is a small difference between two layers, which magnifies their errors several times."}, "structure_of_one_layer": {"molecules_per_nm²": 4.72, "cell_Å": [[0.913, 5.162, 0.0], [-3.65, 2.581, 0.0], [0.0, 0.0, 42.0]], "atoms_Å": ["W -2.74 3.87 1.00 held", "W -1.83 5.16 3.24 held", "W -1.83 1.29 5.50", "W -0.91 2.59 7.68", "W 0.00 3.87 1.00 held", "W 0.00 0.00 3.24 held", "W -2.74 3.86 5.48", "W -1.82 5.16 7.68", "W -1.83 1.29 1.00 held", "W -0.91 2.58 3.24 held", "W 0.00 3.88 5.48", "W -3.63 2.57 7.79", "C -4.94 3.49 9.00", "C -6.06 4.27 9.36", "C -6.42 4.42 10.84", "C -6.23 5.82 11.42", "C -6.67 5.87 12.88", "C -6.62 7.25 13.52", "C -7.10 7.25 14.97", "C -7.07 8.62 15.64", "C -7.55 8.59 17.09", "C -7.50 9.95 17.78", "C -7.99 9.91 19.23", "C -7.93 11.26 19.94", "C -8.42 11.21 21.39", "C -8.33 12.57 22.09", "H -7.48 4.13 10.96", "H -5.81 3.70 11.42", "H -5.16 6.13 11.32", "H -6.81 6.55 10.82", "H -7.71 5.48 12.95", "H -6.05 5.17 13.48", "H -5.59 7.65 13.47", "H -7.24 7.96 12.93", "H -8.13 6.84 15.01", "H -6.48 6.54 15.56", "H -6.04 9.03 15.60", "H -7.69 9.33 15.06", "H -6.93 7.87 17.66", "H -8.58 8.20 17.12", "H -8.11 10.68 17.21", "H -6.47 10.35 17.75", "H -7.39 9.17 19.79", "H -9.03 9.53 19.25", "H -6.88 11.63 19.92", "H -8.52 12.00 19.37", "H -7.83 10.46 21.95", "H -9.47 10.85 21.40", "H -7.29 12.92 22.13", "H -8.91 13.33 21.55", "H -8.71 12.52 23.12"]}, "run_times": ["rev-vdW-DF2 relaxation of a molecule in VASP, with the learned potential PET-MAD-S choosing the steps (40 atoms): 304 s on 32 vCPUs (Intel Xeon).", "single points of a molecule in VASP, in rev-vdW-DF2, optB88-vdW, BEEF-vdW (40 atoms): 408 s on 32 vCPUs (AMD EPYC).", "single points of a molecule in VASP, in r²SCAN+rVV10 (40 atoms): 608 s on 32 vCPUs (AMD EPYC).", "rev-vdW-DF2 relaxation of a molecule in VASP, with the learned potential PET-MAD-S choosing the steps (2 atoms): 160 s on 8 vCPUs (AMD EPYC).", "single points of a molecule in VASP, in rev-vdW-DF2, optB88-vdW, BEEF-vdW (2 atoms): 206 s on 8 vCPUs (AMD EPYC).", "single points of a molecule in VASP, in r²SCAN+rVV10 (2 atoms): 183 s on 8 vCPUs (AMD EPYC).", "search over packings with the learned potential PET-MAD-S and D3, 2 runs (51 to 55 atoms): 202 to 214 s each on 16 vCPUs (AMD EPYC, Intel Xeon).", "rev-vdW-DF2 relaxation in VASP, with the learned potential PET-MAD-S choosing the steps, 9 runs (51 to 106 atoms): 833 to 6,331 s each on 32 vCPUs (AMD EPYC, Intel Xeon).", "rev-vdW-DF2 relaxation in VASP, with the learned potential PET-MAD-S choosing the steps, 9 runs (12 to 28 atoms): 757 to 3,917 s each on 16 vCPUs (AMD EPYC, Intel Xeon).", "single points in VASP, in rev-vdW-DF2, optB88-vdW, BEEF-vdW, 5 runs (51 to 106 atoms): 1,728 to 4,993 s each on 32 vCPUs (AMD EPYC, Intel Xeon).", "single points in VASP, in r²SCAN+rVV10, 6 runs (12 to 106 atoms): 3,401 to 11,470 s each on 32 vCPUs (AMD EPYC, Intel Xeon).", "single points in VASP, in rev-vdW-DF2, with spin, 3 runs (51 to 106 atoms): 586 to 1,647 s each on 32 vCPUs (AMD EPYC).", "single points in VASP, in rev-vdW-DF2, optB88-vdW, BEEF-vdW, 5 runs (12 to 28 atoms): 2,171 to 5,491 s each on 16 vCPUs (AMD EPYC).", "search over packings with the learned potential PET-MAD-S and D3 (106 atoms): 427 s on 32 vCPUs (Intel Xeon)."]}